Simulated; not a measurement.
{"material": "amorphous Si₄₇Al₃₀Y₂₃ oxynitride with 13% N", "family": "silicate, aluminate and oxynitride glasses", "design": {"Al": 30, "Mg": 0, "Sr": 0, "La": 0, "Y": 23, "Sc": 0, "Ta": 0, "Ti": 0, "nitrogen": 13}, "nominal_atomic_percent": {"Si": 17.88, "Al": 11.41, "Y": 8.75, "O": 53.91, "N": 8.05}, "method": "One small cell of this glass, which a learned potential quenched from the melt. r²SCAN in the DFT code relaxed the atoms without spin, in a cell whose volume the potential had set, and HSE06 was run on the result. A gap lies between a cell's highest filled and lowest empty levels at Γ, so tail and defect states count. The formation energy is from the elements' crystals and O₂ and N₂ molecules, with no correction. The quench is many orders of magnitude faster than any real melt's, and the glass has no hydrogen or pores, so a deposited film may be denser or lighter. This composition may crystallise, unmix or lose nitrogen when it is really melted.", "check_against_measurements": "None of these values has been checked against measurements.", "atoms_in_the_cell": {"Al": 8, "N": 7, "O": 42, "Si": 15, "Y": 7}, "shows_crystalline_order": false, "formation_energy_ev_per_atom": -2.876, "r2scan_gap_ev": 3.929, "hse06_gap_ev": 4.869, "relaxation": {"converged": true, "steps": 6, "energy_change_ev": -0.093, "largest_force_left_ev_per_angstrom": 0.02}, "structure_from_the_learned_potential": {"cubic_cell_side_angstrom": 10.105, "positions_angstrom": {"Al": [[0.932, 5.202, 9.987], [3.534, 7.901, 6.775], [8.791, 3.364, 9.091], [4.981, 9.753, 1.899], [5.928, 3.774, 9.068], [8.728, 0.175, 9.444], [9.982, 5.39, 3.752], [7.529, 3.869, 1.956]], "N": [[5.099, 4.989, 7.846], [6.696, 7.022, 9.327], [2.102, 0.081, 3.948], [2.442, 8.738, 7.886], [3.893, 6.567, 9.937], [7.186, 9.725, 8.554], [4.049, 5.572, 2.548]], "O": [[6.271, 4.264, 3.207], [1.824, 1.172, 1.333], [9.73, 7.086, 3.403], [4.133, 8.859, 5.439], [6.146, 8.499, 1.64], [4.965, 0.248, 3.668], [9.376, 5.267, 5.392], [6.703, 5.989, 1.656], [7.424, 3.764, 0.069], [8.137, 9.935, 3.72], [3.118, 6.23, 6.493], [4.141, 4.352, 5.016], [7.359, 2.177, 2.669], [9.694, 2.647, 5.673], [7.568, 7.745, 6.727], [8.51, 1.707, 8.436], [0.205, 9.658, 8.974], [0.786, 6.342, 8.7], [6.01, 2.267, 8.22], [6.828, 0.79, 6.128], [3.291, 9.171, 1.624], [8.616, 7.744, 0.989], [0.07, 3.68, 10.087], [9.156, 4.37, 2.563], [3.79, 1.391, 5.747], [1.583, 4.811, 3.718], [2.796, 3.527, 6.967], [9.869, 1.495, 2.989], [1.449, 1.014, 6.879], [4.856, 4.034, 0.365], [5.242, 1.041, 0.99], [0.102, 8.942, 6.426], [6.053, 6.903, 4.091], [3.176, 3.016, 2.886], [8.543, 0.503, 0.992], [2.387, 4.413, 0.598], [0.821, 6.47, 1.14], [5.113, 7.81, 7.697], [0.768, 8.92, 1.774], [8.859, 4.401, 7.668], [3.329, 1.559, 8.547], [7.228, 3.602, 5.723]], "Si": [[6.758, 8.194, 8.068], [5.107, 6.445, 8.773], [5.721, 5.792, 3.008], [1.971, 9.958, 2.287], [3.613, 0.1, 4.674], [8.752, 3.862, 6.088], [7.008, 1.112, 7.723], [3.827, 4.789, 6.646], [9.961, 7.557, 1.895], [3.208, 4.464, 3.607], [7.015, 7.395, 0.869], [2.873, 1.889, 7.076], [8.402, 0.928, 2.516], [3.815, 5.233, 0.856], [1.088, 9.608, 7.576]], "Y": [[9.601, 6.76, 7.039], [2.127, 8.038, 9.927], [6.585, 8.812, 4.857], [3.638, 2.114, 0.448], [10.099, 0.662, 5.011], [5.915, 2.495, 4.541], [0.928, 3.071, 2.108]]}}, "structure_relaxed_by_dft": {"cubic_cell_side_angstrom": 10.105, "positions_angstrom": {"Al": [[0.903, 5.21, 9.98], [3.539, 7.903, 6.774], [8.785, 3.363, 9.082], [4.976, 9.748, 1.883], [5.922, 3.771, 9.059], [8.744, 0.187, 9.445], [9.977, 5.384, 3.747], [7.523, 3.888, 1.957]], "N": [[5.112, 4.994, 7.843], [6.694, 7.021, 9.343], [2.119, 0.077, 3.948], [2.429, 8.716, 7.884], [3.9, 6.581, 9.935], [7.171, 9.735, 8.597], [4.046, 5.567, 2.539]], "O": [[6.271, 4.267, 3.215], [1.823, 1.159, 1.33], [9.732, 7.081, 3.417], [4.153, 8.862, 5.452], [6.135, 8.495, 1.649], [4.979, 0.225, 3.666], [9.391, 5.262, 5.398], [6.706, 5.989, 1.684], [7.418, 3.773, 0.055], [8.113, 9.936, 3.685], [3.127, 6.227, 6.497], [4.132, 4.356, 4.999], [7.365, 2.192, 2.674], [9.702, 2.64, 5.689], [7.565, 7.765, 6.743], [8.514, 1.705, 8.411], [0.223, 9.661, 8.981], [0.764, 6.333, 8.674], [6.016, 2.276, 8.202], [6.826, 0.762, 6.137], [3.287, 9.173, 1.614], [8.602, 7.756, 1.031], [0.063, 3.673, 10.075], [9.159, 4.365, 2.558], [3.805, 1.39, 5.737], [1.572, 4.793, 3.693], [2.84, 3.515, 6.99], [9.866, 1.507, 3.011], [1.463, 1.01, 6.871], [4.829, 4.034, 0.339], [5.24, 1.042, 0.996], [0.081, 8.969, 6.441], [6.015, 6.885, 4.126], [3.169, 3.008, 2.866], [8.559, 0.552, 0.987], [2.358, 4.454, 0.619], [0.793, 6.496, 1.121], [5.117, 7.795, 7.697], [0.753, 8.926, 1.804], [8.831, 4.403, 7.663], [3.369, 1.488, 8.528], [7.236, 3.589, 5.72]], "Si": [[6.758, 8.207, 8.086], [5.105, 6.448, 8.769], [5.706, 5.789, 3.027], [1.976, 9.951, 2.285], [3.63, 0.098, 4.672], [8.76, 3.859, 6.091], [7.008, 1.107, 7.723], [3.845, 4.789, 6.639], [9.958, 7.563, 1.912], [3.196, 4.455, 3.586], [7.014, 7.392, 0.891], [2.9, 1.872, 7.081], [8.41, 0.949, 2.52], [3.803, 5.237, 0.848], [1.091, 9.614, 7.575]], "Y": [[9.614, 6.781, 7.017], [2.117, 8.035, 9.923], [6.568, 8.819, 4.843], [3.634, 2.098, 0.437], [0.018, 0.668, 5.009], [5.942, 2.488, 4.543], [0.942, 3.06, 2.094]]}}, "run_times": ["a learned potential's quench at 7 K/ps in LAMMPS, 4 melts to a run, 4 runs (397 atoms): 3,627 to 3,814 s each on 4 vCPUs (AMD EPYC).", "a learned potential's quench of 6 small cells in LAMMPS (79 atoms): 182 s on 4 vCPUs (AMD EPYC).", "r²SCAN relaxation, 6 runs (79 to 81 atoms): 24 to 62 s each on 16 vCPUs (Intel Xeon).", "r²SCAN single point, 6 runs (79 to 81 atoms): 6 to 15 s each on 16 vCPUs (Intel Xeon).", "HSE06 single point, 6 runs (79 to 81 atoms): 18 to 45 s each on 16 vCPUs (Intel Xeon)."]}